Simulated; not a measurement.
{"property": "how strain changes a point defect's energies", "host": "zinc-blende GaP", "formula": "GaP", "defect": "Ti on a site of Ga", "symbol": "Ti_Ga", "method": "Plane-wave PAW DFT, in a supercell of 256 sites with one k-point away from Γ, Gaussian smearing of 0.01 eV and no symmetry, at 0 K and without vibrations, dispersion or spin–orbit coupling. Each charge starts from its own lowest site, structure and spin, which a search of many sites, rebonded shapes and random moves had found in r²SCAN and HSE06, without strain. HSE06 relaxed the atoms to 0.005 eV/Å without strain, and to 0.01 at each strain of the series. DD-r²SCAN and r²SCAN each moved the atoms again, without strain. Each method has its own lattice and elastic constants, and its cutoff's middle is 390 eV in HSE06, 450 eV in DD-r²SCAN and 450 eV in r²SCAN. DD-r²SCAN is a dielectric-dependent global hybrid on r²SCAN, whose 10.7% of exact exchange is the inverse of r²SCAN's optical permittivity. G₀W₀ gives only the slope of the host's gap, on r²SCAN's orbitals and lattice and among 6×6×6 k-points. Each relaxed cell was searched for lower electronic states, with an open shell's net spin held. A strained one starts from the unstrained structure and magnetic order, so another form may come lower under strain. Dipoles come from the stress less the perfect supercell's, averaged over the defect's own symmetry. Charged formation energies have Kumagai and Oba's correction, with r²SCAN's static permittivity and its slope in the strain. Their dipoles take the band edge's own slope, in place of the program's estimated offset.", "known_error": "Against measurements, and as a share of their mean size, HSE06 missed the volumes of 12 dopants in Si, Ge, GaAs and diamond by 20% on average, the pressure shifts of 16 levels in Si, Ge, GaAs and InP by 19%, and the traceless dipoles of 6 defects in Si and diamond by 26%, with every clear sign right. Most of those levels' shifts are largely the band's own. No other host was checked, and so no oxide or nitride.", "definitions": "Strain and stress are positive in tension. The conventional cell's a lies along x and its b in the plane of x and y, and tensors are listed as xx, yy, zz, yz, xz and xy. The elastic dipole is minus the formation energy's slope in the strain, with the atoms' chemical potentials fixed. The relaxation volume is that energy's slope in the pressure, where 1 Å³ is 6.24 meV/GPa. It's the crystal's change of volume at a fixed number of sites. An atom's listed neighbours are only its nearest, and may leave out bonds that are over about a tenth longer. A charged defect's values depend on where its electrons go, and have the Fermi level tied to the valence band's top unless they name the conduction band. Where a strain splits either edge, dipoles and slopes take its mean, while the series takes the highest valence state and the lowest conduction one. Under biaxial strain the crystal is a film on the named plane with a free face, and under uniaxial stress a bar along the named direction with free sides, both by linear elasticity. Slopes are for the printed orientation under each equivalent plane or direction. The series takes at each sign the one that lowers the energy most, as if the defect could turn. Each charge is oriented and turned by itself, so the difference of two charges' printed slopes needn't be a level's.", "notes": [], "host_crystal": {"space_group": "F-43m", "a_b_c_Å": {"HSE06": [5.465, 5.465, 5.465], "DD-r²SCAN": [5.444, 5.444, 5.444], "r²SCAN": [5.452, 5.452, 5.452]}, "volume_per_atom_Å3": {"HSE06": 20.4, "DD-r²SCAN": 20.17, "r²SCAN": 20.26}, "bulk_modulus_GPa": {"HSE06": 88, "DD-r²SCAN": 91, "r²SCAN": 88}, "elastic_constants_in_HSE06_GPa": {"C11": 142, "C12": 61, "C44": 72}, "band_gap_eV": {"HSE06": 2.27, "DD-r²SCAN": 2.35, "r²SCAN": 1.85}, "gap_under_pressure_meV_per_GPa": {"HSE06": -20.1, "DD-r²SCAN": -17.8, "r²SCAN": -19.1, "G₀W₀": -13.3}, "dipole_to_add_per_unit_charge_for_the_conduction_band_in_HSE06_eV": [-1.8, -1.8, -1.8, 0.0, 0.0, 0.0]}, "states": [{"charge": 1, "net_spin_μB": 0, "structure_in_HSE06": {"point_group_within_0.04_Å": "-43m", "in_words": "One Ti has 4 P at 2.39 Å, and lies on a site of Ga, which in the perfect crystal has 4 neighbours at a mean 2.37 Å.", "nearest_atoms_Å": ["Ti 0.00 0.00 0.00", "P 1.38 1.38 -1.38", "P 1.38 -1.38 1.38", "P -1.38 1.38 1.38", "P -1.38 -1.38 -1.38"]}, "Bader_charges_and_volumes_in_HSE06": "Ti +1.67 e and 11.5 Å³; the perfect host's Ga +0.97 e and 14.6 Å³; the perfect host's P -0.97 e and 26.2 Å³", "elastic_dipole_eV": {"HSE06": [3.0, 3.0, 3.0, 0.0, 0.0, 0.0], "DD-r²SCAN": [3.3, 3.3, 3.3, 0.0, 0.0, 0.0], "r²SCAN": [3.3, 3.3, 3.3, 0.0, 0.0, 0.0]}, "relaxation_volume_Å3": {"HSE06": 5.4, "DD-r²SCAN": 5.8, "r²SCAN": 6.1}, "relaxation_volume_with_the_Fermi_level_at_the_conduction_band_Å3": {"HSE06": 2.2, "DD-r²SCAN": 3.0, "r²SCAN": 3.0}, "slopes_of_the_formation_energy": {"meV_per_%_of_biaxial_strain": {"(0 0 1), (0 1 0), (1 0 0)": {"HSE06": -34, "DD-r²SCAN": -38, "r²SCAN": -38}}, "meV_per_%_of_strain_under_uniaxial_stress": {"[1 1 0], [1 -1 0], [1 0 -1], [0 1 1], [0 1 -1], [1 0 1]": {"HSE06": -16, "DD-r²SCAN": -19, "r²SCAN": -19}}}}, {"charge": 0, "net_spin_μB": 1, "structure_in_HSE06": {"point_group_within_0.04_Å": "-42m", "in_words": "One Ti has 4 P at 2.43 Å, and lies on a site of Ga, which in the perfect crystal has 4 neighbours at a mean 2.37 Å. The largest moments, in μB, are 0.88 on Ti.", "nearest_atoms_Å": ["Ti 0.00 0.00 0.00", "P -1.40 -1.42 -1.40", "P 1.40 1.42 -1.40", "P 1.40 -1.42 1.40", "P -1.40 1.42 1.40"]}, "Bader_charges_and_volumes_in_HSE06": "Ti +1.57 e and 12.3 Å³", "elastic_dipole_eV": {"HSE06": [2.7, 4.4, 2.7, 0.0, 0.0, 0.0], "DD-r²SCAN": [2.9, 4.8, 2.9, 0.0, 0.0, 0.0], "r²SCAN": [2.6, 4.5, 2.6, 0.0, 0.0, 0.0]}, "relaxation_volume_Å3": {"HSE06": 6.0, "DD-r²SCAN": 6.2, "r²SCAN": 5.9}, "slopes_of_the_formation_energy": {"meV_per_%_of_biaxial_strain": {"(0 0 1), (1 0 0)": {"HSE06": -48, "DD-r²SCAN": -52, "r²SCAN": -49}, "(0 1 0)": {"HSE06": -16, "DD-r²SCAN": -17, "r²SCAN": -13}}, "meV_per_%_of_strain_under_uniaxial_stress": {"[1 1 0], [1 -1 0], [0 1 1], [0 1 -1]": {"HSE06": -24, "DD-r²SCAN": -25, "r²SCAN": -24}, "[1 0 -1], [1 0 1]": {"HSE06": -8, "DD-r²SCAN": -8, "r²SCAN": -6}}}}, {"charge": -1, "net_spin_μB": 2, "structure_in_HSE06": {"point_group_within_0.04_Å": "-43m", "in_words": "One Ti has 4 P at 2.45 Å, and lies on a site of Ga, which in the perfect crystal has 4 neighbours at a mean 2.37 Å. The largest moments, in μB, are 1.52 on Ti.", "nearest_atoms_Å": ["Ti 0.00 0.00 0.00", "P -1.42 -1.42 -1.42", "P 1.42 1.42 -1.42", "P 1.42 -1.42 1.42", "P -1.42 1.42 1.42"]}, "Bader_charges_and_volumes_in_HSE06": "Ti +1.36 e and 13.4 Å³", "elastic_dipole_eV": {"HSE06": [3.8, 3.8, 3.8, 0.0, 0.0, 0.0], "DD-r²SCAN": [4.0, 4.0, 4.0, 0.0, 0.0, 0.0], "r²SCAN": [3.4, 3.4, 3.4, 0.0, 0.0, 0.0]}, "relaxation_volume_Å3": {"HSE06": 7.0, "DD-r²SCAN": 7.1, "r²SCAN": 6.2}, "relaxation_volume_with_the_Fermi_level_at_the_conduction_band_Å3": {"HSE06": 10.2, "DD-r²SCAN": 9.9, "r²SCAN": 9.2}, "slopes_of_the_formation_energy": {"meV_per_%_of_biaxial_strain": {"(0 0 1), (0 1 0), (1 0 0)": {"HSE06": -44, "DD-r²SCAN": -46, "r²SCAN": -39}}, "meV_per_%_of_strain_under_uniaxial_stress": {"[1 1 0], [1 -1 0], [1 0 -1], [0 1 1], [0 1 -1], [1 0 1]": {"HSE06": -21, "DD-r²SCAN": -23, "r²SCAN": -19}}}}], "levels": [{"transition": "(+1/0)", "above_the_valence_band_eV": {"HSE06": 0.57, "DD-r²SCAN": 0.67, "r²SCAN": 0.57}, "growth_of_its_distance_from_the_valence_band_meV_per_GPa": {"HSE06": 4, "DD-r²SCAN": 2, "r²SCAN": -1}, "growth_of_its_distance_from_the_conduction_band_meV_per_GPa": {"HSE06": -24, "DD-r²SCAN": -20, "r²SCAN": -18}}, {"transition": "(0/-1)", "above_the_valence_band_eV": {"HSE06": 1.54, "DD-r²SCAN": 1.52, "r²SCAN": 1.27}, "growth_of_its_distance_from_the_valence_band_meV_per_GPa": {"HSE06": 6, "DD-r²SCAN": 6, "r²SCAN": 2}, "growth_of_its_distance_from_the_conduction_band_meV_per_GPa": {"HSE06": -26, "DD-r²SCAN": -23, "r²SCAN": -21}}], "agreement_of_the_methods": "Each of the defect's volumes and slopes has 3 methods. Of the 16 that aren't close to zero, they agree on every sign, and their range is a median 14% of the largest size. They agree on the order of the charges' volumes.", "series_in_HSE06": {"hydrostatic_pressure": {"volume_change_%": [-1.5, 0.0, 1.5], "pressure_GPa": [1.36, 0.0, -1.27], "band_gap_eV": [2.246, 2.271, 2.295], "charge_+1": {"change_in_formation_energy_meV": [45, 0, -43], "the_same_at_the_conduction_band_meV": [20, 0, -19], "mean_distance_from_Ti_to_its_4_nearest_P_Å": [2.379, 2.388, 2.396]}, "charge_0": {"change_in_formation_energy_meV": [50, 0, -48], "mean_distance_from_Ti_to_its_4_nearest_P_Å": [2.421, 2.434, 2.446]}, "charge_-1": {"change_in_formation_energy_meV": [59, 0, -58], "mean_distance_from_Ti_to_its_4_nearest_P_Å": [2.441, 2.454, 2.468]}, "(+1/0)_above_the_valence_band_eV": [0.573, 0.567, 0.561], "(0/-1)_above_the_valence_band_eV": [1.547, 1.538, 1.528]}, "biaxial_strain_on_(0 0 1)_unless_another_is_named": {"strain_%": [-2.0, -1.0, 0.0, 1.0, 2.0], "stress_GPa": [-3.21, -1.55, 0.0, 1.46, 2.82], "volume_change_per_unit_strain": 1.14, "band_gap_eV": [2.046, 2.16, 2.271, 2.114, 1.959], "rise_of_the_valence_top_beyond_its_mean_slope_meV": [81, 38, 0, 71, 139], "what_spin–orbit_coupling_would_add_to_that_rise_meV": [0, 0, 0, -18, -24], "charge_+1": {"change_in_formation_energy_meV": [129, 68, 0, 34, 58], "the_same_at_the_conduction_band_meV": [-96, -43, 0, -123, -254], "mean_distance_from_Ti_to_its_4_nearest_P_Å": [2.374, 2.38, 2.388, 2.395, 2.402]}, "charge_0": {"plane": ["(0 1 0)", "(0 1 0)", null, "(0 0 1)", "(0 0 1)"], "change_in_formation_energy_meV": [15, 12, 0, -54, -116], "mean_distance_from_Ti_to_its_4_nearest_P_Å": [2.417, 2.425, 2.434, 2.442, 2.451]}, "charge_-1": {"change_in_formation_energy_meV": [-8, 2, 0, -118, -239], "mean_distance_from_Ti_to_its_4_nearest_P_Å": [2.435, 2.444, 2.454, 2.465, 2.475]}, "(+1/0)_above_the_valence_band_eV": [0.453, 0.512, 0.567, 0.48, 0.394], "(0/-1)_above_the_valence_band_eV": [1.515, 1.528, 1.538, 1.473, 1.415]}, "uniaxial_stress_along_[1 1 0]_unless_another_is_named": {"strain_%": [-1.0, 0.0, 1.0], "stress_GPa": [-1.5, 0.0, 1.44], "volume_change_per_unit_strain": 0.56, "band_gap_eV": [2.175, 2.271, 2.183], "rise_of_the_valence_top_beyond_its_mean_slope_meV": [60, 0, 34], "what_spin–orbit_coupling_would_add_to_that_rise_meV": [-17, 0, -6], "charge_+1": {"change_in_formation_energy_meV": [73, 0, 15], "the_same_at_the_conduction_band_meV": [-23, 0, -73], "mean_distance_from_Ti_to_its_4_nearest_P_Å": [2.384, 2.388, 2.391]}, "charge_0": {"direction": ["[1 0 -1]", null, "[1 1 0]"], "change_in_formation_energy_meV": [5, 0, -26], "mean_distance_from_Ti_to_its_4_nearest_P_Å": [2.429, 2.434, 2.438]}, "charge_-1": {"change_in_formation_energy_meV": [-41, 0, -58], "mean_distance_from_Ti_to_its_4_nearest_P_Å": [2.449, 2.454, 2.459]}, "(+1/0)_above_the_valence_band_eV": [0.499, 0.567, 0.526], "(0/-1)_above_the_valence_band_eV": [1.492, 1.538, 1.507]}}, "run_times": ["HSE06 relaxation and search for lower states of the perfect supercell, in the DFT code (256 atoms): 56 s on one H200.", "HSE06 relaxation and search for lower states, in the DFT code, 3 runs (256 atoms): 68 to 169 s each on one H100.", "HSE06 relaxations and searches for lower states under strain of the perfect supercell, in the DFT code, 4 runs (256 atoms): 92 to 179 s each on one H200.", "HSE06 relaxations and searches for lower states under strain of the perfect supercell, in the DFT code (256 atoms): 179 s on one H100.", "HSE06 relaxations and searches for lower states under strain, in the DFT code, 3 runs (256 atoms): 467 to 1,179 s each on one H100.", "DD-r²SCAN relaxation and search for lower states of the perfect supercell, in the DFT code (256 atoms): 72 s on one H100.", "DD-r²SCAN relaxation and search for lower states, in the DFT code, 3 runs (256 atoms): 98 to 177 s each on one H100.", "r²SCAN relaxation and search for lower states of the perfect supercell, in the DFT code (256 atoms): 176 s on 32 vCPUs (AMD EPYC).", "r²SCAN relaxation and search for lower states, in the DFT code, 3 runs (256 atoms): 202 to 650 s each on 32 vCPUs (AMD EPYC, Intel Xeon)."]}